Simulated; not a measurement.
{"series": "Reactions with HI in the gas: protolysis, by its H–I, at a precursor's CH3O", "what_changes": "the precursor, which may be a fragment of one or the product of its earlier exchanges, and may never have been made", "about": "These values are gathered from the members' own records, and the series may have further members that aren't given here. A pair of members is compared in the methods that have both. The methods disagree on it if two put it in opposite orders, each by more than any stated margin, and it's otherwise too close to tell if one is within that margin. Signs are counted likewise. A percentage is null where the mean size is within the margin. Agreement between methods doesn't show that they're right.", "quantities": [{"quantity": "the reaction's enthalpy at 298 K, in kJ/mol", "methods_and_checks": ["Single points in def2-TZVPD in PySCF, on ωB97X-D3(BJ) structures (or in a few cases ωB97X-V's) that the learned potential OrbMol-v2 proposed, with harmonic thermal terms. Each is one reaction of free molecules in the gas, which was listed by rule, and the pair may react faster in another way. Against measurements on small molecules, ωB97M-V missed three of our five marks. Its reaction enthalpies are off by 7 kJ/mol on average (8%) in 27 cases with no transition metal, which passed, and by 20 (24%) in 14 with one, which missed. Its 16 rates of abstraction are off threefold on average, which passed. Its 12 other rates are off twentyfold, and their changes between like cases by 106%, which missed. The worst are its only two of transition metals: Ti(NMe2)4 with NH3 is ten million times too slow, for no known reason, and Fe(CO)4 with H2, which changes spin, 20,000 times too fast. Its 20 activation energies are off by 7 kJ/mol (42%), which missed. In that order CCSD(T), which lacks that Ti case, is off by 6%, 16%, elevenfold, eightfold and 21%. Four more cases have no calculated rate. Nearly all the rates are of silanes and germanes, and none is of Mo, W, Ru, Rh or Ir, nor of an exchange between centres, a silylation, an addition to an oxo or a transfer of O."], "members": [{"member": "Hf(CH3O)3I + HI → Hf(CH3O)2I2 + CH3OH", "ωB97M-V": -6.2, "PW6B95-D3(BJ)": -11.1, "PBE0-D3(BJ)": -15.7, "r²SCAN-D4": -8.5}, {"member": "Hf(CH3O)4 + HI → Hf(CH3O)3I + CH3OH", "note": "Its own record has doubts.", "ωB97M-V": -25.1, "PW6B95-D3(BJ)": -27.5, "PBE0-D3(BJ)": -32.7, "r²SCAN-D4": -26.8}, {"member": "Nb(CH3O)5 + HI → Nb(CH3O)4I + CH3OH", "ωB97M-V": -27.8, "PW6B95-D3(BJ)": -36.8, "PBE0-D3(BJ)": -39.8, "r²SCAN-D4": -27.7}, {"member": "Si(OCH3)4 + HI → SiI(OCH3)3 + CH3OH", "ωB97M-V": 32.5, "PW6B95-D3(BJ)": 26.6, "PBE0-D3(BJ)": 20.3, "r²SCAN-D4": 30.7}, {"member": "SiI(OCH3)3 + HI → SiI2(OCH3)2 + CH3OH", "ωB97M-V": 45.0, "PW6B95-D3(BJ)": 37.7, "PBE0-D3(BJ)": 31.6, "r²SCAN-D4": 42.2}, {"member": "SiI2(OCH3)2 + HI → SiI3OCH3 + CH3OH", "ωB97M-V": 47.7, "PW6B95-D3(BJ)": 39.6, "PBE0-D3(BJ)": 34.3, "r²SCAN-D4": 46.3}, {"member": "SiI3OCH3 + HI → SiI4 + CH3OH", "ωB97M-V": 43.7, "PW6B95-D3(BJ)": 33.4, "PBE0-D3(BJ)": 28.6, "r²SCAN-D4": 41.9}, {"member": "Ta(CH3O)5 + HI → Ta(CH3O)4I + CH3OH", "note": "Its own record has doubts.", "ωB97M-V": -19.7, "PW6B95-D3(BJ)": -28.0, "PBE0-D3(BJ)": -31.5, "r²SCAN-D4": -20.5}], "agreement": {"margin": 4.0, "all methods": {"on_each_member's_sign": {"agree": 8, "disagree": 0}, "on_each_pair's_order": {"agree": 23, "disagree": 0, "too_close_to_tell": 5}}, "PW6B95-D3(BJ) against ωB97M-V": {"on_each_member's_sign": {"agree": 8, "disagree": 0}, "on_each_pair's_order": {"agree": 23, "disagree": 0, "too_close_to_tell": 5}, "mean_difference": -7.02, "mean_absolute_difference_as_percent_of_the_mean_size": 22.7, "mean_absolute_difference_in_changes_between_members_as_percent_of_their_mean_size": 7.6}, "PBE0-D3(BJ) against ωB97M-V": {"on_each_member's_sign": {"agree": 8, "disagree": 0}, "on_each_pair's_order": {"agree": 23, "disagree": 0, "too_close_to_tell": 5}, "mean_difference": -11.9, "mean_absolute_difference_as_percent_of_the_mean_size": 38.4, "mean_absolute_difference_in_changes_between_members_as_percent_of_their_mean_size": 7.0}, "r²SCAN-D4 against ωB97M-V": {"on_each_member's_sign": {"agree": 8, "disagree": 0}, "on_each_pair's_order": {"agree": 24, "disagree": 0, "too_close_to_tell": 4}, "mean_difference": -1.56, "mean_absolute_difference_as_percent_of_the_mean_size": 5.1, "mean_absolute_difference_in_changes_between_members_as_percent_of_their_mean_size": 2.6}}}, {"quantity": "the enthalpy of the fastest path's highest saddle over the free reactants at 298 K, in kJ/mol", "methods_and_checks": ["Single points in def2-TZVPD in PySCF, on ωB97X-D3(BJ) structures (or in a few cases ωB97X-V's) that the learned potential OrbMol-v2 proposed, with harmonic thermal terms. Each is one reaction of free molecules in the gas, which was listed by rule, and the pair may react faster in another way. Against measurements on small molecules, ωB97M-V missed three of our five marks. Its reaction enthalpies are off by 7 kJ/mol on average (8%) in 27 cases with no transition metal, which passed, and by 20 (24%) in 14 with one, which missed. Its 16 rates of abstraction are off threefold on average, which passed. Its 12 other rates are off twentyfold, and their changes between like cases by 106%, which missed. The worst are its only two of transition metals: Ti(NMe2)4 with NH3 is ten million times too slow, for no known reason, and Fe(CO)4 with H2, which changes spin, 20,000 times too fast. Its 20 activation energies are off by 7 kJ/mol (42%), which missed. In that order CCSD(T), which lacks that Ti case, is off by 6%, 16%, elevenfold, eightfold and 21%. Four more cases have no calculated rate. Nearly all the rates are of silanes and germanes, and none is of Mo, W, Ru, Rh or Ir, nor of an exchange between centres, a silylation, an addition to an oxo or a transfer of O."], "members": [{"member": "Hf(CH3O)3I + HI → Hf(CH3O)2I2 + CH3OH", "ωB97M-V": 0.1, "PW6B95-D3(BJ)": -2.2, "PBE0-D3(BJ)": -8.5, "r²SCAN-D4": -10.0}, {"member": "Hf(CH3O)4 + HI → Hf(CH3O)3I + CH3OH", "note": "Its own record has doubts.", "ωB97M-V": -12.1, "PW6B95-D3(BJ)": -13.3, "PBE0-D3(BJ)": -19.3, "r²SCAN-D4": -21.0}, {"member": "Si(OCH3)4 + HI → SiI(OCH3)3 + CH3OH", "ωB97M-V": 76.1, "PW6B95-D3(BJ)": 70.4, "PBE0-D3(BJ)": 66.8, "r²SCAN-D4": 72.8}, {"member": "SiI(OCH3)3 + HI → SiI2(OCH3)2 + CH3OH", "ωB97M-V": 80.5, "PW6B95-D3(BJ)": 74.2, "PBE0-D3(BJ)": 69.2, "r²SCAN-D4": 76.7}, {"member": "SiI2(OCH3)2 + HI → SiI3OCH3 + CH3OH", "ωB97M-V": 87.0, "PW6B95-D3(BJ)": 80.7, "PBE0-D3(BJ)": 73.2, "r²SCAN-D4": 82.0}, {"member": "SiI3OCH3 + HI → SiI4 + CH3OH", "ωB97M-V": 100.4, "PW6B95-D3(BJ)": 93.6, "PBE0-D3(BJ)": 85.3, "r²SCAN-D4": 97.3}, {"member": "Ta(CH3O)5 + HI → Ta(CH3O)4I + CH3OH", "note": "Its own record has doubts.", "ωB97M-V": -17.1, "PW6B95-D3(BJ)": -19.6, "PBE0-D3(BJ)": -25.0, "r²SCAN-D4": -26.7}], "agreement": {"margin": 4.0, "all methods": {"on_each_member's_sign": {"agree": 6, "disagree": 0, "too_close_to_tell": 1}, "on_each_pair's_order": {"agree": 19, "disagree": 0, "too_close_to_tell": 2}}, "PW6B95-D3(BJ) against ωB97M-V": {"on_each_member's_sign": {"agree": 6, "disagree": 0, "too_close_to_tell": 1}, "on_each_pair's_order": {"agree": 20, "disagree": 0, "too_close_to_tell": 1}, "mean_difference": -4.44, "mean_absolute_difference_as_percent_of_the_mean_size": 8.3, "mean_absolute_difference_in_changes_between_members_as_percent_of_their_mean_size": 4.5}, "PBE0-D3(BJ) against ωB97M-V": {"on_each_member's_sign": {"agree": 6, "disagree": 0, "too_close_to_tell": 1}, "on_each_pair's_order": {"agree": 19, "disagree": 0, "too_close_to_tell": 2}, "mean_difference": -10.5, "mean_absolute_difference_as_percent_of_the_mean_size": 19.6, "mean_absolute_difference_in_changes_between_members_as_percent_of_their_mean_size": 6.1}, "r²SCAN-D4 against ωB97M-V": {"on_each_member's_sign": {"agree": 6, "disagree": 0, "too_close_to_tell": 1}, "on_each_pair's_order": {"agree": 20, "disagree": 0, "too_close_to_tell": 1}, "mean_difference": -6.26, "mean_absolute_difference_as_percent_of_the_mean_size": 11.7, "mean_absolute_difference_in_changes_between_members_as_percent_of_their_mean_size": 6.1}}}]}